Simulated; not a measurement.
{"material": "F-43m CdSe(110) on I-42d CdSiAs₂(101)", "family": "junctions of semiconductors and insulators", "design": {"substrate": "CdSiAs2", "film": "CdSe F-43m", "fit": 1}, "method": "One abrupt interface between two stoichiometric slabs in vacuum, at 0 K, with the film strained to the substrate. Indices are on the axes of each space group's standard setting. Each crystal was relaxed beforehand in r²SCAN+rVV10 in VASP. The learned potential PET-MAD ranked its faces and endings, and with D3 chose the arrangement, and but for magnetic metals and some other magnets set the film's thinning and inner displacements and each slab's far face, which DFT holds as they are. r²SCAN+rVV10 in our DFT code (PAW, 480 eV, dipole correction) relaxed up to 6 Å on each side of the interface, and the same atoms of each slab alone, for up to three pairs of endings. The values are those of the pair with the highest work of separation less the cost of its two cuts, which is the potential's less what the bare slabs gain in DFT. Band edges are those of the unstrained bulk crystals in HSE06, plus any spin–orbit shift from r²SCAN in VASP, lined up by the atoms' potentials in each slab's middle, and followed to the interface along any field there.", "check_against_measurements": {"summary": "The valence offsets were compared with published measurements on 103 pairs, whatever face was measured, and the conduction offsets on 40, many of them derived from measured gaps. They were 0.91 and 0.93 eV off (root mean square). Half of the valence offsets were within 0.38 eV, but 19 missed by over 1 eV, and the worst by 3.9 eV. Sorted afterwards, those with a face that is said to be made neutral by a partly filled plane, or with a warning of a field, did no better than predicting no change, and those with a gap of over 6 eV were about 1.2 eV off. The work and the dipole are unchecked. About a fifth of the library was added after this comparison: most of its magnets, ordered alloys and semimetals, every crystal of over 24 atoms, and those with Pr, Nd or a noble gas.", "properties": {"valence offset": {"bar": "missed, with a mean error in a change of 0.92 eV, against a bar of 0.35 and 1.76 for predicting no change", "least_change_taken_as_resolved": "0.95 eV"}, "conduction offset": {"bar": "missed, with a mean error in a change of 0.70 eV, against a bar of 0.35 and 1.42 for predicting no change", "least_change_taken_as_resolved": "0.95 eV"}}}, "known_limit": "Our DFT code often warns that a k-mesh, which is shifted off Γ, lacks the crystal's symmetry. For 107 bulk crystals with that warning, the HSE06 gaps were within 0.1 eV of VASP's. Its effect on the slabs is untested.", "warnings": ["Nothing tests how far the two crystals would react in time, or whether this interface could be grown. Other faces, endings or oxygen contents can give very different values."], "caution": "Some of these results are doubtful; see the notes after them.", "substrate": {"formula": "CdSiAs2", "space_group": "I-42d", "lattice_lengths_A": [5.9, 5.9, 10.918], "face": "(101)", "cells_in_the_ending": 2, "outer_planes_before_relaxing": "Cd, As at 0.6 Å, Cd at 1.3 Å, As₂ at 2.2 Å", "on_the_relaxed_bare_face": "each element's outermost atom lies at a depth of 0.0 Å for As, 0.5 Å for Cd and 2.1 Å for Si", "hse06_gap_eV": 1.45, "r2scan_rvv10_gap_without_spin_orbit_coupling_eV": 1.13, "spin_orbit_coupling_included": true, "bare_ionisation_energy_eV": 5.1, "bare_electron_affinity_eV": 3.65}, "film": {"formula": "CdSe", "space_group": "F-43m", "lattice_lengths_A": [6.111, 6.111, 6.111], "face": "(110)", "cells_in_the_ending": 1, "outer_planes_before_relaxing": "CdSe, CdSe at 2.2 Å", "on_the_relaxed_bare_face": "each element's outermost atom lies at a depth of 0.0 Å for Se and 0.8 Å for Cd", "note": "The lattice lengths are the unstrained crystal's, and the bare levels the strained film's.", "hse06_gap_eV": 1.39, "r2scan_rvv10_gap_without_spin_orbit_coupling_eV": 1.01, "spin_orbit_coupling_included": true, "bare_ionisation_energy_eV": 6.13, "bare_electron_affinity_eV": 4.74}, "fit": "3 cells of CdSe(110) on 2 of CdSiAs₂(101), with [001] along [010], in 73.2 Å² and 146 atoms; the film is strained by −3.5% and −4.3% in the plane and +4.0% along its normal", "values": {"valence_offset_eV": -0.49, "conduction_offset_eV": -0.55, "work_of_separation_J_per_m2": 0.69, "shortest_distance_across_A": 2.33, "interface_dipole_eV": 0.54, "alignment": "staggered (type II), with the lower conduction edge in CdSe and the higher valence edge in CdSiAs₂"}, "standard_errors": {}, "definitions": {"valence_offset_eV": "The film's valence edge less the substrate's.", "conduction_offset_eV": "The film's conduction edge less the substrate's.", "work_of_separation_J_per_m2": "The energy to part the interface into two relaxed slabs, with the film still strained.", "shortest_distance_across_A": "The shortest distance between an atom of the substrate and one of the film.", "interface_dipole_eV": "How far joining raises the film's levels against the substrate's, from where a common vacuum level puts them."}, "search": ["the learned potential PET-MAD, with D3's dispersion, relaxed 32 placings, and has a work of separation of 0.71 J/m² for this one", "CdSiAs₂(101) is made neutral by a partly filled outer plane, and ends, before relaxing and in 2 cells of its face, in Cd, As at 0.6 Å, Cd at 1.3 Å, As₂ at 2.2 Å", "CdSe ends, before relaxing and in one cell of its face, in CdSe, CdSe at 2.2 Å"], "other_endings": [], "bonding": "shortest distance across 2.33 Å (Se–Si, the film's atom first); contacts within 1.17 times their covalent radii and 0.7 Å of both atoms' shortest: Se–Si 1.4 per nm² at 2.33 Å, Se–Cd 2.7 per nm² at 2.55–2.65 Å, Cd–As 5.5 per nm² at 2.60–2.77 Å", "structure": {"cell_A": [[5.9, 0.0, 0.0], [0.0, 12.41, 0.0], [0.0, 0.0, 64.0]], "symbols": "Cd As Cd As As Si Si As As Si Si As As Cd Cd As As Cd Cd As As Si Si As As Si Si As As Cd Cd As As Cd Cd As As Si Si As As Si Si As As Cd Cd As As Cd Cd As As Si Si As As Si Si As As Cd Cd As As Cd Cd As As Si Si As As Si Si As As Cd As Cd Cd Se Cd Se Cd Se Cd Se Cd Se Cd Se Cd Se Cd Se Cd Se Cd Se Cd Se Cd Se Cd Se Cd Se Cd Se Cd Se Cd Se Cd Se Cd Se Cd Se Cd Se Cd Se Cd Se Cd Se Cd Se Cd Se Cd Se Cd Se Cd Se Cd Se Cd Se Cd Se Cd Se", "substrate_atoms": 80, "positions_from_the_learned_potential_A": [[2.83, 5.12, 7.4], [0.9, 6.64, 6.92], [2.5, 8.33, 8.2], [1.25, 10.63, 8.49], [4.67, 3.94, 8.64], [2.62, 12.16, 9.57], [0.03, 5.95, 8.99], [4.63, 7.86, 9.69], [1.67, 1.82, 9.41], [5.86, 9.78, 10.29], [3.01, 3.57, 10.33], [4.48, 11.65, 10.81], [1.49, 5.36, 10.79], [0.1, 1.31, 11.54], [2.93, 7.39, 11.65], [1.22, 9.31, 12.25], [4.2, 3.09, 12.29], [2.95, 11.2, 12.91], [0.0, 4.99, 12.91], [1.48, 0.8, 13.77], [4.42, 7.01, 13.77], [2.95, 2.59, 14.21], [0.0, 8.8, 14.21], [4.66, 10.7, 14.86], [1.71, 4.5, 14.86], [0.0, 0.19, 15.51], [2.95, 6.4, 15.51], [4.42, 1.98, 15.95], [1.48, 8.19, 15.95], [0.0, 4.0, 16.81], [2.95, 10.2, 16.81], [1.24, 12.1, 17.45], [4.19, 5.9, 17.45], [2.95, 1.59, 18.1], [0.0, 7.8, 18.1], [1.48, 3.61, 18.96], [4.42, 9.81, 18.96], [2.95, 5.4, 19.4], [0.0, 11.6, 19.4], [4.66, 1.09, 20.05], [1.71, 7.3, 20.05], [0.0, 3.0, 20.7], [2.95, 9.2, 20.7], [4.42, 4.79, 21.14], [1.48, 10.99, 21.14], [0.0, 6.8, 22.0], [2.95, 0.6, 22.0], [1.24, 2.5, 22.64], [4.19, 8.7, 22.64], [2.95, 4.4, 23.29], [0.0, 10.6, 23.29], [1.48, 6.41, 24.15], [4.42, 0.21, 24.15], [2.95, 8.2, 24.59], [0.0, 2.0, 24.59], [4.66, 3.9, 25.24], [1.71, 10.1, 25.24], [0.0, 5.8, 25.89], [2.95, 12.01, 25.89], [4.42, 7.59, 26.33], [1.48, 1.38, 26.33], [0.0, 9.61, 27.19], [2.95, 3.4, 27.19], [1.26, 5.38, 27.8], [4.17, 11.45, 27.86], [3.06, 7.19, 28.61], [0.05, 0.87, 28.45], [1.46, 9.16, 29.38], [4.53, 2.96, 29.15], [2.97, 10.92, 29.85], [5.89, 4.81, 29.68], [4.66, 6.61, 30.7], [1.75, 0.45, 30.39], [0.07, 8.55, 31.21], [3.07, 2.36, 30.86], [4.45, 10.34, 31.66], [1.59, 4.14, 31.21], [5.89, 0.07, 32.3], [4.08, 1.87, 32.85], [5.85, 3.59, 33.18], [2.34, 1.96, 56.29], [1.05, 4.03, 57.08], [5.77, 4.03, 54.75], [4.18, 1.96, 54.51], [2.76, 1.95, 52.3], [1.17, 4.02, 52.41], [5.76, 4.01, 50.12], [4.17, 1.94, 50.12], [2.81, 1.94, 47.87], [1.22, 4.01, 47.87], [5.76, 4.01, 45.62], [4.17, 1.94, 45.62], [2.81, 1.94, 43.38], [1.22, 4.01, 43.37], [5.76, 4.01, 41.13], [4.17, 1.94, 41.13], [2.78, 1.92, 38.92], [1.28, 4.05, 38.96], [5.68, 4.25, 36.84], [4.32, 1.97, 36.81], [2.51, 2.08, 34.92], [1.58, 4.54, 34.9], [2.34, 6.1, 56.29], [1.05, 8.16, 57.08], [5.77, 8.17, 54.75], [4.18, 6.1, 54.51], [2.76, 6.09, 52.3], [1.17, 8.16, 52.41], [5.76, 8.15, 50.12], [4.17, 6.08, 50.12], [2.81, 6.08, 47.87], [1.22, 8.15, 47.87], [5.76, 8.15, 45.62], [4.17, 6.08, 45.62], [2.81, 6.08, 43.38], [1.22, 8.15, 43.37], [5.76, 8.15, 41.13], [4.17, 6.08, 41.13], [2.96, 6.04, 38.78], [1.34, 8.14, 38.95], [5.5, 8.1, 37.09], [4.02, 6.17, 36.4], [2.66, 6.09, 32.6], [1.1, 8.16, 33.26], [2.34, 10.23, 56.29], [1.05, 12.3, 57.08], [5.77, 12.3, 54.75], [4.18, 10.23, 54.51], [2.76, 10.22, 52.3], [1.17, 12.29, 52.41], [5.76, 12.28, 50.12], [4.17, 10.22, 50.12], [2.81, 10.22, 47.87], [1.22, 12.29, 47.87], [5.76, 12.28, 45.62], [4.17, 10.22, 45.62], [2.81, 10.22, 43.38], [1.22, 12.29, 43.37], [5.76, 12.28, 41.13], [4.17, 10.22, 41.13], [2.87, 10.27, 38.81], [1.19, 12.25, 38.86], [5.64, 12.12, 36.67], [4.01, 10.11, 36.38], [2.9, 10.16, 33.85], [1.29, 12.17, 34.57]], "relaxed_positions_A": [[2.83, 5.12, 7.4], [0.9, 6.64, 6.92], [2.5, 8.33, 8.2], [1.25, 10.63, 8.49], [4.67, 3.94, 8.64], [2.62, 12.16, 9.57], [0.03, 5.95, 8.99], [4.63, 7.86, 9.69], [1.67, 1.82, 9.41], [5.86, 9.78, 10.29], [3.01, 3.57, 10.33], [4.48, 11.65, 10.81], [1.49, 5.36, 10.79], [0.1, 1.31, 11.54], [2.93, 7.39, 11.65], [1.22, 9.31, 12.25], [4.2, 3.09, 12.29], [2.95, 11.2, 12.91], [0.0, 4.99, 12.91], [1.48, 0.8, 13.77], [4.42, 7.01, 13.77], [2.95, 2.59, 14.21], [0.0, 8.8, 14.21], [4.66, 10.7, 14.86], [1.71, 4.5, 14.86], [0.0, 0.19, 15.51], [2.95, 6.4, 15.51], [4.42, 1.98, 15.95], [1.48, 8.19, 15.95], [0.0, 4.0, 16.81], [2.95, 10.2, 16.81], [1.24, 12.1, 17.45], [4.19, 5.9, 17.45], [2.95, 1.59, 18.1], [0.0, 7.8, 18.1], [1.48, 3.61, 18.96], [4.42, 9.81, 18.96], [2.95, 5.4, 19.4], [0.0, 11.6, 19.4], [4.66, 1.09, 20.05], [1.71, 7.3, 20.05], [0.0, 3.0, 20.7], [2.95, 9.2, 20.7], [4.42, 4.79, 21.14], [1.48, 10.99, 21.14], [0.0, 6.8, 22.0], [2.95, 0.6, 22.0], [1.24, 2.5, 22.64], [4.19, 8.7, 22.64], [2.95, 4.4, 23.29], [0.0, 10.6, 23.29], [1.48, 6.41, 24.15], [4.42, 0.21, 24.15], [2.95, 8.2, 24.59], [0.0, 2.0, 24.59], [4.66, 3.9, 25.24], [1.71, 10.1, 25.24], [0.0, 5.8, 25.89], [2.95, 12.01, 25.89], [4.42, 7.59, 26.33], [1.48, 1.38, 26.33], [0.0, 9.61, 27.19], [2.95, 3.4, 27.19], [1.26, 5.38, 27.81], [4.16, 11.45, 27.87], [3.06, 7.19, 28.61], [0.05, 0.86, 28.45], [1.46, 9.16, 29.39], [4.54, 2.96, 29.16], [2.96, 10.93, 29.86], [5.9, 4.8, 29.68], [4.67, 6.61, 30.7], [1.75, 0.45, 30.4], [0.07, 8.55, 31.21], [3.07, 2.36, 30.86], [4.44, 10.33, 31.67], [1.59, 4.15, 31.23], [5.88, 0.06, 32.31], [4.07, 1.87, 32.86], [5.83, 3.62, 33.18], [2.34, 1.97, 56.31], [1.05, 4.03, 57.1], [5.78, 4.03, 54.77], [4.18, 1.97, 54.53], [2.76, 1.95, 52.32], [1.17, 4.02, 52.43], [5.76, 4.02, 50.14], [4.18, 1.95, 50.14], [2.81, 1.95, 47.89], [1.23, 4.02, 47.89], [5.76, 4.02, 45.64], [4.18, 1.95, 45.64], [2.81, 1.95, 43.4], [1.23, 4.02, 43.4], [5.76, 4.02, 41.15], [4.18, 1.95, 41.15], [2.78, 1.92, 38.93], [1.28, 4.05, 38.98], [5.68, 4.25, 36.85], [4.32, 1.97, 36.83], [2.51, 2.08, 34.93], [1.57, 4.53, 34.91], [2.34, 6.1, 56.31], [1.05, 8.17, 57.1], [5.78, 8.17, 54.77], [4.18, 6.1, 54.53], [2.76, 6.09, 52.32], [1.17, 8.16, 52.43], [5.76, 8.15, 50.14], [4.18, 6.09, 50.14], [2.81, 6.09, 47.89], [1.23, 8.15, 47.89], [5.76, 8.15, 45.64], [4.18, 6.09, 45.64], [2.81, 6.09, 43.4], [1.23, 8.15, 43.4], [5.76, 8.15, 41.15], [4.18, 6.09, 41.15], [2.96, 6.05, 38.79], [1.34, 8.15, 38.97], [5.52, 8.11, 37.09], [4.03, 6.18, 36.42], [2.7, 6.11, 32.57], [1.09, 8.14, 33.26], [2.34, 10.24, 56.31], [1.05, 12.31, 57.1], [5.78, 12.31, 54.77], [4.18, 10.24, 54.53], [2.76, 10.23, 52.32], [1.17, 12.3, 52.43], [5.76, 12.29, 50.14], [4.18, 10.22, 50.14], [2.81, 10.22, 47.89], [1.23, 12.29, 47.89], [5.76, 12.29, 45.64], [4.18, 10.22, 45.64], [2.81, 10.22, 43.4], [1.23, 12.29, 43.4], [5.76, 12.29, 41.15], [4.18, 10.22, 41.15], [2.88, 10.27, 38.82], [1.2, 12.25, 38.89], [5.64, 12.13, 36.68], [4.01, 10.12, 36.39], [2.88, 10.15, 33.85], [1.29, 12.15, 34.58]], "largest_force_eV_per_A": 0.022}, "notes_on_the_results": {"warnings": ["CdSiAs₂'s bare levels, and so the dipole, are those of its partly filled plane, and may be far from a real surface's. So may the line-up, where the crystals hardly bond.", "The joined cell has rearranged, moving an atom of Cd in CdSe by 1.8 Å, and another search could end elsewhere."]}, "run_times": ["structure search with the learned potential PET-MAD and D3 (146 atoms): 358 s on 16 vCPUs (Intel Xeon).", "r²SCAN+rVV10 potentials and edges of a bulk crystal in our DFT code, 2 runs (2 to 8 atoms): 6 to 9 s each on 16 vCPUs (Intel Xeon).", "HSE06 band edges of a bulk crystal in our DFT code, 2 runs (2 to 8 atoms): 11 to 12 s each on 16 vCPUs (AMD EPYC, Intel Xeon).", "r²SCAN+rVV10 relaxation of a slab in our DFT code, 3 runs (66 to 146 atoms): 92 to 671 s each on 16 vCPUs (AMD EPYC, Intel Xeon).", "r²SCAN+rVV10 single point of a slab in our DFT code, 3 runs (66 to 146 atoms): 98 to 311 s each on 16 vCPUs (Intel Xeon)."]}